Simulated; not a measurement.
{"formula": "Ta2Ni9Ag", "space_group": "P4/mmm", "property": "magnetic ground state among collinear orders", "method": {"name": "r²SCAN", "program": "dft", "known_error": "On metals of V to Ni other than oxides and halides in our tests, it told rightly whether a magnet has a net moment or is an antiferromagnet in 82 of 96, made strong magnets' net moments 14% too large on average, and gave moments to 13 of 22 that have no magnetic order. Its competing phases and elements may have used any of our builds. Put on one zero, their energies agreed within 0.13 meV per atom in nine of ten, but about one magnetic run in fifty ended in another state."}, "notes": ["The moments are spins alone, and a site's is that within a sphere whose radius is about 0.4 of its atom's shortest bond.", "A label such as Ni1 counts that element's sites, in the structure's order.", "The values with spin–orbit coupling rest on a further run, with no atom moved and the spins started along c. All the others leave it out.", "Plain r²SCAN's moments in the antiferromagnetic metals that we tested were about right where the measured ones are large, but 1 to 2 μB too high where those are about 2 μB or less. Plain r²SCAN also gives moments, small or large, to many metals that have no magnetic order."], "caution": "Some of these results are doubtful; see the notes after them.", "structure": {"cell": {"a": 3.635, "c": 10.922}, "sites": [["Ta", "2g", 0, 0, 0.3284], ["Ni", "1c", 0.5, 0.5, 0], ["Ni", "2e", 0, 0.5, 0.5], ["Ni", "2h", 0.5, 0.5, 0.3376], ["Ni", "4i", 0, 0.5, 0.1729], ["Ag", "1a", 0, 0, 0]], "relaxed_in": "r²SCAN", "starting_structure": "a guess, made by putting other elements into a known structure and scaling its cell"}, "values": {"magnetic_order": "antiferromagnetic", "kind_of_order_is_decided_in_this_method": false, "net_moment_μB_per_formula_unit": 0.0, "site_moments_μB": {"Ni1": [0.32, -0.32]}, "with_spin_orbit": {"sizes_of_spin_moments_μB": {"Ni": {"from": 0.0, "to": 0.4}}}, "without_it_on_the_same_k_points": {"sizes_of_spin_moments_μB": {"Ni": {"from": 0.0, "to": 0.42}}}, "list_of_orders": [{"order": "the ground state's order (spins opposed in all of the Ni1–Ni1 pairs at 3.64 Å and all at 10.92 Å)", "energy_meV_per_magnetic_atom": -8.6}, {"order": "spins opposed in all of the Ni1–Ni1 pairs at 3.64 Å and none at 10.92 Å", "energy_meV_per_magnetic_atom": -8.4}, {"order": "spins opposed in none of the Ni1–Ni1 pairs at 3.64 Å and all at 10.92 Å (0.2 μB on Ni)", "energy_meV_per_magnetic_atom": -4.7}, {"order": "parallel spins (0.2 μB on Ni)", "energy_meV_per_magnetic_atom": -4.3}, {"order": "no moments", "energy_meV_per_magnetic_atom": 0}]}, "ground_state": {"method": "r²SCAN", "program": "dft", "energy_above_hull_meV_per_atom": 71}, "notes_on_the_results": {"notes": ["By their coarse meshes of k-points, the list's energies can be several meV off.", "The magnetic order is undecided, since the lowest states are too close to rank with confidence. The values are for one of them. Spins are opposed in all of the Ni1–Ni1 pairs at 3.64 Å and in none at 5.14 Å. The spins form alternating (111) layers, 2.5 Å apart. Only some starts reach its moments, and DFT often gives such a metal moments that the real one lacks, so this one's may not be real.", "This is the lowest state found from eight collinear starts. The list's distances and energies, per magnetic atom, are from rougher runs with fewer k-points, on the structure relaxed from parallel spins. With the full k-points, and relaxed only where that promised a gain, this state lies 3.9 meV per magnetic atom below the state without moments. Relaxing this order promised next to no gain, so its structure is the one to which the parallel start relaxed. The atoms that count as magnetic here are 1/9 of the Ni."]}}